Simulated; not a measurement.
{"formula": "Ni3Ge2", "space_group": "Pnma", "property": "orbital make-up of the electronic states", "method": {"name": "r²SCAN, with Löwdin's projections of the states", "program": "our DFT code", "known_error": "In our tests on 61 crystals, our DFT code and VASP agreed within 0.05 eV on a centre and 1 point on a share nine times in ten, but another choice of orbitals often changes a share by 10 to 60% of itself, and typically moves a centre by 0.1 eV, or by 0.3 for an early metal's d and 0.7 for a metal's p."}, "notes": ["Our DFT code projects the states on free atoms' orbitals, made orthogonal by Löwdin's method, and our own script averages over energy, so counts and shares are approximate.", "A shell's centre is the mean energy of the middle 80% of its filled states, over all its element's atoms, and its marks are the means around their 10% and 90% points. Its count includes its share of the bonds, so a formally empty shell has one too.", "Energies are from the Fermi level, and states are counted down to −12 eV, or −17 for Ge 4s and Ge 4p. A shell may have gaps between its marks, so its centre is a mean and needn't be a level. Weight in a distant band can pull a mark far out, and the centre too.", "Densities of states are of both spins, and are converged to about 5%, except beside narrow peaks and in dips. Those at the Fermi level are averaged over about 0.1 eV, so beside a steep edge they take in its tail.", "The rest of the states lies in shells that aren't named, such as most elements' outer s, or in no orbital, as between the atoms. Most metals' empty p shells aren't projected on, so their neighbours' counts and shares take in part of that weight."], "caution": "The crystal's structure or ground state is in some doubt; see the notes after the results.", "structure": {"cell": {"a": 6.616, "b": 4.932, "c": 7.658}, "sites": [["Ni", "4c", 0.0902, 0.25, 0.1316], ["Ni", "8d", 0.2472, 0.0004, 0.8796], ["Ge", "4c", 0.4067, 0.25, 0.6368], ["Ge", "4c", 0.4394, 0.25, 0.0941]], "relaxed_in": "r²SCAN", "starting_structure": "a guess, made by putting other elements into another crystal's structure, and relaxing or resizing it with learned potentials"}, "values": {"filled_shells": {"Ni 3d": {"electrons_per_atom": 8.9, "centre_eV": -2.28, "lower_mark_eV": -4.3, "upper_mark_eV": -0.9}, "Ge 4s": {"electrons_per_atom": 1.5, "centre_eV": -9.48, "lower_mark_eV": -11.7, "upper_mark_eV": -4.4}, "Ge 4p": {"electrons_per_atom": 3.0, "centre_eV": -4.34, "lower_mark_eV": -7.8, "upper_mark_eV": -1.4}}, "states_at_the_fermi_level_per_eV_per_atom": 0.56, "mean_states_per_eV_per_atom_in_ranges_from_the_fermi_level": {"−1.5 to 0 eV": 1.2, "−0.3 to 0 eV": 0.6, "0 to 0.3 eV": 0.49, "0 to 1.5 eV": 0.37}, "shares_at_the_fermi_level_percent": {"Ni 3d": 69, "Ge 4p": 23, "Ge 4s": 3, "the rest": 4}, "states_at_the_fermi_level_per_eV_per_atom_of_its_element": {"Ni 3d": 0.65, "Ge 4s": 0.045, "Ge 4p": 0.33}}, "ground_state": {"method": "r²SCAN", "program": "our DFT code", "energy_above_hull_meV_per_atom": 0, "magnetic_order": "none"}, "notes_on_the_results": {"notes": ["Within 1.5 eV of the Fermi level the density of states, per eV and atom and averaged over about 0.1 eV, is highest (3.00) at −1.35 eV. It stays above half of that from −1.83 to −1.12 eV, which reaches beyond those 1.5 eV. Within 1.5 eV of the Fermi level it is lowest (0.28) at +0.80 eV.", "The remaining notes are on the crystal's structure and ground state.", "Learned potentials relaxed some other structures of this formula and put them higher, and DFT didn't calculate them, so one may still be lower."]}, "run_times": {"this_property": ["Our DFT code, r²SCAN single point with density of states (20 atoms, 210 k-points, 1,170-point k-mesh for the density of states): 68 s on 16 vCPUs (AMD EPYC)."]}}